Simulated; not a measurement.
{"formula": "K7PaP4", "space_group": "Pmn2_1", "property": "Bader charges", "method": {"name": "r²SCAN+rVV10, with Bader's analysis of the density", "program": "our DFT code", "known_error": "In our tests on over 100 crystals, our DFT code's and VASP's mean charges of an element differed by 0.01 e in the median, and by about 0.3 e at most, in perchlorates, where our DFT code's match a calculation with all the electrons."}, "notes": ["Sites are numbered by element in the order of the structure's list, and are given only where an element's atoms differ by 0.05 e or more.", "A Bader charge is not an oxidation state: in a salt it's usually smaller, and in an alloy it also counts how the atoms share the space.", "Our own script averages the atoms' charges, and gives any maximum of the density on a bond between two like atoms of a non-metal or metalloid to those atoms.", "The values leave out spin–orbit coupling.", "The remaining notes are on the crystal's structure and ground state.", "Few compounds of Pa have been made, so a missing competing phase is likelier than usual.", "The gap in r²SCAN+rVV10 is typically 20 to 30% too narrow, by our tests.", "With spin–orbit coupling a gap in r²SCAN+rVV10 is usually too narrow, so it needn't be nearer the real one than the gap without."], "structure": {"cell": {"a": 10.153, "b": 9.222, "c": 8.107}, "sites": [["K", "2a", 0, 0.0502, 0], ["K", "2a", 0, 0.3418, 0.2308], ["K", "2a", 0, 0.9274, 0.4636], ["K", "4b", 0.2125, 0.547, 0.49], ["K", "4b", 0.2188, 0.1666, 0.6659], ["Pa", "2a", 0, 0.6787, 0.8616], ["P", "2a", 0, 0.4007, 0.782], ["P", "2a", 0, 0.6805, 0.1853], ["P", "4b", 0.2156, 0.8217, 0.767]], "relaxed_in": "r²SCAN+rVV10", "starting_structure": "a guess, made by putting other elements into another crystal's structure, and relaxing or resizing it with learned potentials"}, "values": {"mean_charges_e": {"K": 0.74, "Pa": 1.76, "P": -1.74}, "charges_of_unlike_sites_e": {"P1": -1.73, "P2": -1.7, "P3": -1.76}, "mean_basin_volumes_Å3": {"K": 23.5, "Pa": 24.9, "P": 47.5}}, "ground_state": {"method": "r²SCAN+rVV10", "program": "our DFT code", "energy_above_hull_meV_per_atom": 0, "magnetic_order": "none"}, "run_times": {"this_property": ["Our DFT code, r²SCAN+rVV10 single point with Bader charges (24 atoms, 54 k-points): 26 s on 16 vCPUs (AMD EPYC)."]}}